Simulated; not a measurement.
{"material": "Fm-3m GeTe(100) on F-43m AlP(110)", "family": "junctions of semiconductors and insulators", "design": {"substrate": "AlP", "film": "GeTe Fm-3m", "fit": 1}, "method": "One abrupt interface between two stoichiometric slabs in vacuum, at 0 K, with the film strained to the substrate. Indices are on the axes of each space group's standard setting. Each crystal was relaxed beforehand in r²SCAN+rVV10 in VASP. The learned potential PET-MAD ranked its faces and endings, and with D3 chose the arrangement, and but for magnetic metals and some other magnets set the film's thinning and inner displacements and each slab's far face, which DFT holds as they are. r²SCAN+rVV10 in our DFT code (PAW, 480 eV, dipole correction) relaxed up to 6 Å on each side of the interface, and the same atoms of each slab alone, for up to three pairs of endings. The values are those of the pair with the highest work of separation less the cost of its two cuts, which is the potential's less what the bare slabs gain in DFT. Band edges are those of the unstrained bulk crystals in HSE06, plus any spin–orbit shift from r²SCAN in VASP, lined up by the atoms' potentials in each slab's middle, and followed to the interface along any field there.", "check_against_measurements": {"summary": "The valence offsets were compared with published measurements on 103 pairs, whatever face was measured, and the conduction offsets on 40, many of them derived from measured gaps. They were 0.91 and 0.93 eV off (root mean square). Half of the valence offsets were within 0.38 eV, but 19 missed by over 1 eV, and the worst by 3.9 eV. Sorted afterwards, those with a face that is said to be made neutral by a partly filled plane, or with a warning of a field, did no better than predicting no change, and those with a gap of over 6 eV were about 1.2 eV off. The work and the dipole are unchecked. About a fifth of the library was added after this comparison: most of its magnets, ordered alloys and semimetals, every crystal of over 24 atoms, and those with Pr, Nd or a noble gas.", "properties": {"valence offset": {"bar": "missed, with a mean error in a change of 0.92 eV, against a bar of 0.35 and 1.76 for predicting no change", "least_change_taken_as_resolved": "0.95 eV"}, "conduction offset": {"bar": "missed, with a mean error in a change of 0.70 eV, against a bar of 0.35 and 1.42 for predicting no change", "least_change_taken_as_resolved": "0.95 eV"}}}, "known_limit": "Our DFT code often warns that a k-mesh, which is shifted off Γ, lacks the crystal's symmetry. For 107 bulk crystals with that warning, the HSE06 gaps were within 0.1 eV of VASP's. Its effect on the slabs is untested.", "warnings": ["Spin–orbit coupling may close or invert GeTe's gap, which these edges don't allow for, so they may be out by a few tenths of an eV.", "Nothing tests how far the two crystals would react in time, or whether this interface could be grown. Other faces, endings or oxygen contents can give very different values."], "caution": "Some of these results are doubtful; see the notes after them.", "substrate": {"formula": "AlP", "space_group": "F-43m", "lattice_lengths_A": [5.464, 5.464, 5.464], "face": "(110)", "cells_in_the_ending": 1, "outer_planes_before_relaxing": "AlP, AlP at 1.9 Å", "on_the_relaxed_bare_face": "each element's outermost atom lies at a depth of 0.0 Å for P and 0.6 Å for Al", "hse06_gap_eV": 2.27, "r2scan_rvv10_gap_without_spin_orbit_coupling_eV": 1.86, "spin_orbit_coupling_included": false, "bare_ionisation_energy_eV": 6.29, "bare_electron_affinity_eV": 4.03}, "film": {"formula": "GeTe", "space_group": "Fm-3m", "lattice_lengths_A": [5.945, 5.945, 5.945], "face": "(100)", "cells_in_the_ending": 1, "outer_planes_before_relaxing": "GeTe, GeTe at 3.0 Å", "on_the_relaxed_bare_face": "each element's outermost atom lies at a depth of 0.0 Å for Te and 0.2 Å for Ge", "note": "The lattice lengths are the unstrained crystal's, and the bare levels the strained film's.", "hse06_gap_eV": 0.28, "r2scan_rvv10_gap_without_spin_orbit_coupling_eV": 0.12, "spin_orbit_coupling_included": true, "bare_ionisation_energy_eV": 4.3, "bare_electron_affinity_eV": 4.02}, "fit": "6 cells of GeTe(100) on 5 of AlP(110), with [01-3] along [1-11], in 105.5 Å² and 196 atoms; the film is strained by +2.8% and −3.1% in the plane and +0.2% along its normal", "values": {"valence_offset_eV": 1.58, "conduction_offset_eV": -0.4, "work_of_separation_J_per_m2": 0.71, "shortest_distance_across_A": 2.43, "interface_dipole_eV": -0.41, "alignment": "straddling (type I), with the lower conduction edge in GeTe and the higher valence edge in GeTe"}, "standard_errors": {}, "definitions": {"valence_offset_eV": "The film's valence edge less the substrate's.", "conduction_offset_eV": "The film's conduction edge less the substrate's.", "work_of_separation_J_per_m2": "The energy to part the interface into two relaxed slabs, with the film still strained.", "shortest_distance_across_A": "The shortest distance between an atom of the substrate and one of the film.", "interface_dipole_eV": "How far joining raises the film's levels against the substrate's, from where a common vacuum level puts them."}, "search": ["the learned potential PET-MAD, with D3's dispersion, relaxed 32 placings, and has a work of separation of 0.64 J/m² for this one", "AlP ends, before relaxing and in one cell of its face, in AlP, AlP at 1.9 Å", "GeTe ends, before relaxing and in one cell of its face, in GeTe, GeTe at 3.0 Å"], "other_endings": [], "bonding": "shortest distance across 2.43 Å (Ge–P, the film's atom first); contacts within 1.17 times their covalent radii and 0.7 Å of both atoms' shortest: Ge–P 4.7 per nm² at 2.43–2.53 Å, Ge–Al 1.9 per nm² at 2.48–2.68 Å, Te–Al 1.9 per nm² at 2.65–2.66 Å", "structure": {"cell_A": [[-7.727, 5.464, 0.0], [-3.863, -10.927, 0.0], [0.0, 0.0, 56.0]], "symbols": "Al P Al P Al P Al P Al P Al P Al P Al P Al P Al P Al P Al P Al P Al P Al P Al P Al P Al P Al P Al P Al P Al P Al P Al P Al P Al P Al P Al P Al P Al P Al P Al P Al P Al P Al P Al P Al P Al P Al P Al P Al P Al P Al P Al P Al P Al P Al P Al P Al P Al P Ge Te Ge Te Ge Te Ge Te Ge Te Ge Te Ge Te Ge Te Ge Te Ge Te Ge Te Ge Te Ge Te Ge Te Ge Te Ge Te Ge Te Ge Te Ge Te Ge Te Ge Te Ge Te Ge Te Ge Te Ge Te Ge Te Ge Te Ge Te Ge Te Ge Te Ge Te Ge Te Ge Te Ge Te Ge Te Ge Te Ge Te Ge Te Ge Te Ge Te Ge Te Ge Te Ge Te Ge Te Ge Te Ge Te Ge Te Ge Te", "substrate_atoms": 100, "positions_from_the_learned_potential_A": [[-5.8, -3.14, 7.82], [-7.73, -4.24, 7.22], [-7.73, -5.46, 9.24], [-5.8, -1.36, 9.33], [-5.79, -2.75, 11.27], [-7.73, -4.12, 11.23], [-7.73, -5.46, 13.18], [-5.8, -1.37, 13.18], [-5.8, -2.73, 15.11], [-7.73, -4.1, 15.11], [-7.73, -5.46, 17.04], [-5.8, -1.37, 17.04], [-5.8, -2.73, 18.97], [-7.73, -4.1, 18.97], [-7.73, -5.47, 20.86], [-5.79, -1.34, 20.85], [-5.82, -2.71, 22.73], [-7.76, -4.05, 22.75], [-7.6, -5.38, 24.66], [-5.88, -1.48, 24.74], [-5.8, 2.33, 7.82], [-7.73, 1.22, 7.22], [-7.73, 0.0, 9.24], [-5.8, 4.1, 9.33], [-5.79, 2.72, 11.27], [-7.73, 1.34, 11.23], [-7.73, 0.0, 13.18], [-9.66, -6.83, 13.18], [-5.8, 2.73, 15.11], [-7.73, 1.37, 15.11], [-7.73, 0.0, 17.04], [-9.66, -6.83, 17.04], [-5.8, 2.73, 18.97], [-7.73, 1.37, 18.97], [-7.74, -0.0, 20.89], [-9.66, -6.79, 20.84], [-5.73, 2.73, 22.69], [-7.68, 1.42, 22.78], [-7.57, 0.2, 24.79], [-9.52, -6.83, 24.58], [-1.94, -3.14, 7.82], [-3.87, -4.24, 7.22], [-3.86, -5.46, 9.24], [-1.93, -1.36, 9.33], [-1.93, -2.75, 11.27], [-3.86, -4.12, 11.23], [-3.86, -5.46, 13.18], [-1.93, -1.37, 13.18], [-1.93, -2.73, 15.11], [-3.86, -4.1, 15.11], [-3.86, -5.46, 17.04], [-1.93, -1.37, 17.04], [-1.93, -2.73, 18.97], [-3.86, -4.1, 18.97], [-3.89, -5.49, 20.89], [-1.91, -1.37, 20.93], [-1.97, -2.8, 22.82], [-3.92, -4.1, 22.81], [-3.89, -5.44, 24.75], [-1.94, -1.55, 24.8], [-5.8, -8.6, 7.82], [-3.87, 1.22, 7.22], [-3.86, 0.0, 9.24], [-5.8, -6.83, 9.33], [-5.79, -8.21, 11.27], [-3.86, 1.34, 11.23], [-3.86, 0.0, 13.18], [-5.8, -6.83, 13.18], [-5.8, -8.2, 15.11], [-3.86, 1.37, 15.11], [-3.86, 0.0, 17.04], [-5.8, -6.83, 17.04], [-5.8, -8.2, 18.97], [-3.86, 1.37, 18.97], [-3.84, -0.02, 20.87], [-5.82, -6.87, 20.95], [-5.83, -8.27, 22.88], [-3.88, 1.27, 22.84], [-3.84, -0.19, 24.72], [-5.78, -6.88, 24.78], [-9.66, -3.14, 7.82], [-3.87, -9.7, 7.22], [-3.86, -10.92, 9.24], [-9.66, -1.36, 9.33], [-9.66, -2.75, 11.27], [-3.86, -9.59, 11.23], [0.0, 0.0, 13.18], [-9.66, -1.37, 13.18], [-9.66, -2.73, 15.11], [-3.86, -9.56, 15.11], [0.0, 0.0, 17.04], [-9.66, -1.37, 17.04], [-9.66, -2.73, 18.97], [-3.86, -9.56, 18.97], [-3.85, -10.89, 20.94], [-9.67, -1.37, 20.96], [-9.64, -2.63, 22.98], [-3.83, -9.53, 22.93], [-7.72, 5.29, 24.7], [-9.56, -1.11, 24.94], [-3.44, -0.0, 48.6], [-0.86, -0.95, 48.78], [-0.61, -0.94, 45.93], [-3.73, -0.03, 45.82], [-3.61, -0.03, 42.8], [-0.72, -0.94, 42.8], [-0.72, -0.94, 39.83], [-3.61, -0.03, 39.83], [-3.61, -0.03, 36.85], [-0.72, -0.94, 36.85], [-0.72, -0.94, 33.87], [-3.61, -0.03, 33.87], [-3.88, -0.05, 31.05], [-0.73, -0.93, 30.98], [-0.32, -0.14, 27.15], [-3.85, 1.21, 26.97], [-5.37, -5.47, 48.6], [-2.79, -6.41, 48.78], [-2.54, -6.4, 45.93], [-5.66, -5.5, 45.82], [-5.54, -5.49, 42.8], [-2.65, -6.4, 42.8], [-2.65, -6.4, 39.83], [-5.54, -5.49, 39.83], [-5.54, -5.49, 36.85], [-2.65, -6.4, 36.85], [-2.65, -6.4, 33.87], [-5.54, -5.49, 33.87], [-5.84, -5.49, 31.05], [-2.58, -6.42, 30.95], [-9.69, -1.04, 27.44], [-4.44, -4.36, 27.09], [-7.3, -1.82, 48.6], [-4.72, -2.77, 48.78], [-4.48, -2.76, 45.93], [-7.59, -1.86, 45.82], [-7.48, -1.85, 42.8], [-4.58, -2.76, 42.8], [-4.58, -2.76, 39.83], [-7.48, -1.85, 39.83], [-7.48, -1.85, 36.85], [-4.58, -2.76, 36.85], [-4.58, -2.76, 33.87], [-7.48, -1.85, 33.87], [-7.73, -1.96, 30.94], [-4.49, -2.73, 30.88], [-2.39, -1.8, 27.29], [-7.21, -1.81, 28.12], [-1.51, -3.65, 48.6], [-6.66, 0.87, 48.78], [-6.41, 0.89, 45.93], [-1.8, -3.68, 45.82], [-1.68, -3.67, 42.8], [-6.51, 0.88, 42.8], [-6.51, 0.88, 39.83], [-1.68, -3.67, 39.83], [-1.68, -3.67, 36.85], [-6.51, 0.88, 36.85], [-6.51, 0.88, 33.87], [-1.68, -3.67, 33.87], [-1.88, -3.65, 30.77], [-6.48, 0.85, 31.0], [-6.11, 2.34, 26.16], [-8.62, 1.59, 28.05], [-5.37, 3.64, 48.6], [-6.66, -8.23, 48.78], [-6.41, -8.22, 45.93], [-5.66, 3.61, 45.82], [-5.54, 3.62, 42.8], [-6.51, -8.22, 42.8], [-6.51, -8.22, 39.83], [-5.54, 3.62, 39.83], [-5.54, 3.62, 36.85], [-6.51, -8.22, 36.85], [-6.51, -8.22, 33.87], [-5.54, 3.62, 33.87], [-5.91, 3.58, 30.82], [-6.54, -8.16, 30.94], [-6.17, -7.31, 27.18], [-9.65, -6.67, 28.05], [-3.44, -9.11, 48.6], [-8.59, -4.59, 48.78], [-8.34, -4.58, 45.93], [-3.73, -9.14, 45.82], [-3.61, -9.13, 42.8], [-8.44, -4.58, 42.8], [-8.44, -4.58, 39.83], [-3.61, -9.13, 39.83], [-3.61, -9.13, 36.85], [-8.44, -4.58, 36.85], [-8.44, -4.58, 33.87], [-3.61, -9.13, 33.87], [-3.96, -9.02, 30.84], [-8.44, -4.61, 30.99], [-6.64, -3.37, 26.1], [-3.89, -8.64, 28.02]], "relaxed_positions_A": [[-5.8, -3.14, 7.82], [-7.73, -4.24, 7.22], [-7.73, -5.46, 9.24], [-5.8, -1.36, 9.33], [-5.79, -2.75, 11.27], [-7.73, -4.12, 11.23], [-7.73, -5.46, 13.18], [-5.8, -1.37, 13.18], [-5.8, -2.73, 15.11], [-7.73, -4.1, 15.11], [-7.73, -5.46, 17.04], [-5.8, -1.37, 17.04], [-5.8, -2.73, 18.97], [-7.73, -4.1, 18.97], [-7.72, -5.47, 20.88], [-5.8, -1.34, 20.86], [-5.82, -2.72, 22.75], [-7.76, -4.06, 22.77], [-7.63, -5.4, 24.69], [-5.87, -1.5, 24.78], [-5.8, 2.33, 7.82], [-7.73, 1.22, 7.22], [-7.73, 0.0, 9.24], [-5.8, 4.1, 9.33], [-5.79, 2.72, 11.27], [-7.73, 1.34, 11.23], [-7.73, 0.0, 13.18], [-9.66, -6.83, 13.18], [-5.8, 2.73, 15.11], [-7.73, 1.37, 15.11], [-7.73, 0.0, 17.04], [-9.66, -6.83, 17.04], [-5.8, 2.73, 18.97], [-7.73, 1.37, 18.97], [-7.74, -0.01, 20.89], [-9.66, -6.8, 20.85], [-5.73, 2.73, 22.72], [-7.69, 1.41, 22.78], [-7.59, 0.12, 24.72], [-9.55, -6.83, 24.61], [-1.94, -3.14, 7.82], [-3.87, -4.24, 7.22], [-3.86, -5.46, 9.24], [-1.93, -1.36, 9.33], [-1.93, -2.75, 11.27], [-3.86, -4.12, 11.23], [-3.86, -5.46, 13.18], [-1.93, -1.37, 13.18], [-1.93, -2.73, 15.11], [-3.86, -4.1, 15.11], [-3.86, -5.46, 17.04], [-1.93, -1.37, 17.04], [-1.93, -2.73, 18.97], [-3.86, -4.1, 18.97], [-3.89, -5.49, 20.91], [-1.91, -1.38, 20.93], [-1.98, -2.81, 22.83], [-3.92, -4.12, 22.83], [-3.91, -5.45, 24.79], [-1.94, -1.57, 24.81], [-5.8, -8.6, 7.82], [-3.87, 1.22, 7.22], [-3.86, 0.0, 9.24], [-5.8, -6.83, 9.33], [-5.79, -8.21, 11.27], [-3.86, 1.34, 11.23], [-3.86, 0.0, 13.18], [-5.8, -6.83, 13.18], [-5.8, -8.2, 15.11], [-3.86, 1.37, 15.11], [-3.86, 0.0, 17.04], [-5.8, -6.83, 17.04], [-5.8, -8.2, 18.97], [-3.86, 1.37, 18.97], [-3.84, -0.02, 20.89], [-5.82, -6.88, 20.95], [-5.84, -8.27, 22.91], [-3.89, 1.26, 22.87], [-3.83, -0.2, 24.76], [-5.79, -6.88, 24.82], [-9.66, -3.14, 7.82], [-3.87, -9.7, 7.22], [-3.86, -10.92, 9.24], [-9.66, -1.36, 9.33], [-9.66, -2.75, 11.27], [-3.86, -9.59, 11.23], [0.0, 0.0, 13.18], [-9.66, -1.37, 13.18], [-9.66, -2.73, 15.11], [-3.86, -9.56, 15.11], [0.0, 0.0, 17.04], [-9.66, -1.37, 17.04], [-9.66, -2.73, 18.97], [-3.86, -9.56, 18.97], [-3.86, -10.89, 20.95], [-9.67, -1.38, 20.96], [-9.65, -2.64, 23.0], [-3.84, -9.54, 22.94], [-7.74, 5.29, 24.74], [-9.58, -1.15, 24.97], [-3.37, 0.02, 48.63], [-0.79, -0.92, 48.81], [-0.55, -0.91, 45.96], [-3.66, -0.01, 45.85], [-3.55, 0.0, 42.83], [-0.65, -0.91, 42.83], [-0.65, -0.91, 39.86], [-3.55, 0.0, 39.86], [-3.55, 0.0, 36.88], [-0.65, -0.91, 36.88], [-0.65, -0.91, 33.9], [-3.55, 0.0, 33.9], [-3.83, -0.02, 31.08], [-0.72, -0.88, 30.98], [-0.39, -0.13, 27.2], [-3.84, 1.22, 27.0], [-5.31, -5.44, 48.63], [-2.72, -6.39, 48.81], [-2.48, -6.37, 45.96], [-5.6, -5.47, 45.85], [-5.48, -5.46, 42.83], [-2.58, -6.37, 42.83], [-2.58, -6.37, 39.86], [-5.48, -5.46, 39.86], [-5.48, -5.46, 36.88], [-2.58, -6.37, 36.88], [-2.58, -6.37, 33.9], [-5.48, -5.46, 33.9], [-5.78, -5.45, 31.08], [-2.56, -6.38, 30.96], [-9.68, -0.94, 27.49], [-4.49, -4.41, 27.16], [-7.24, -1.8, 48.63], [-4.66, -2.74, 48.81], [-4.41, -2.73, 45.96], [-7.53, -1.83, 45.85], [-7.41, -1.82, 42.83], [-4.51, -2.73, 42.83], [-4.51, -2.73, 39.86], [-7.41, -1.82, 39.86], [-7.41, -1.82, 36.88], [-4.51, -2.73, 36.88], [-4.51, -2.73, 33.9], [-7.41, -1.82, 33.9], [-7.67, -1.89, 30.91], [-4.47, -2.72, 30.9], [-2.48, -1.8, 27.27], [-7.15, -1.67, 28.1], [-1.44, -3.62, 48.63], [-6.59, 0.9, 48.81], [-6.34, 0.91, 45.96], [-1.73, -3.65, 45.85], [-1.61, -3.64, 42.83], [-6.44, 0.91, 42.83], [-6.44, 0.91, 39.86], [-1.61, -3.64, 39.86], [-1.61, -3.64, 36.88], [-6.44, 0.91, 36.88], [-6.44, 0.91, 33.9], [-1.61, -3.64, 33.9], [-1.8, -3.61, 30.74], [-6.44, 0.89, 31.0], [-6.15, 2.32, 26.21], [-8.62, 1.67, 28.07], [-5.31, 3.67, 48.63], [-6.59, -8.21, 48.81], [-6.34, -8.19, 45.96], [-5.6, 3.64, 45.85], [-5.48, 3.64, 42.83], [-6.44, -8.2, 42.83], [-6.44, -8.2, 39.86], [-5.48, 3.64, 39.86], [-5.48, 3.64, 36.88], [-6.44, -8.2, 36.88], [-6.44, -8.2, 33.9], [-5.48, 3.64, 33.9], [-5.87, 3.66, 30.77], [-6.52, -8.14, 30.96], [-6.17, -7.26, 27.22], [-9.64, -6.61, 28.02], [-3.37, -9.08, 48.63], [-8.52, -4.56, 48.81], [-8.27, -4.55, 45.96], [-3.66, -9.11, 45.85], [-3.55, -9.11, 42.83], [-8.38, -4.55, 42.83], [-8.38, -4.55, 39.86], [-3.55, -9.11, 39.86], [-3.55, -9.11, 36.88], [-8.38, -4.55, 36.88], [-8.38, -4.55, 33.9], [-3.55, -9.11, 33.9], [-3.91, -8.97, 30.79], [-8.4, -4.58, 30.98], [-6.69, -3.38, 26.17], [-3.87, -8.62, 28.01]], "largest_force_eV_per_A": 0.019}, "notes_on_the_results": {"warnings": ["The joined cell has next to no gap in r²SCAN, so the offsets depend on how the states there are filled.", "The joined cell has rearranged, moving an atom of Ge in GeTe by 2.7 Å, and another search could end elsewhere.", "The crystals have begun to react or mix, and the values include that. These atoms have lost at least half of their shortest bonds to their own crystal, and are bonded to the other: 1 Ge of GeTe (from Te to P)."]}, "run_times": ["structure search with the learned potential PET-MAD and D3 (196 atoms): 330 s on 16 vCPUs (AMD EPYC).", "r²SCAN+rVV10 potentials and edges of a bulk crystal in our DFT code, 2 runs (2 atoms): 3 to 12 s each on 16 vCPUs (AMD EPYC).", "HSE06 band edges of a bulk crystal in our DFT code, 2 runs (2 atoms): 4 to 5 s each on 16 vCPUs (AMD EPYC).", "r²SCAN+rVV10 relaxation of a slab in our DFT code, 3 runs (96 to 196 atoms): 26 to 479 s each on 16 vCPUs (AMD EPYC).", "r²SCAN+rVV10 single point of a slab in our DFT code, 3 runs (96 to 196 atoms): 67 to 844 s each on 16 vCPUs (AMD EPYC, Intel Xeon)."]}